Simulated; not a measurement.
{"reaction": "Pt(acac)2 + TiCl4 → Pt(acac)Cl + Ti(acac)Cl3", "what": "Exchange of ligands in the gas: acac on Pt changes places with Cl on the Ti of TiCl4.", "abbreviations": {"acac": "acetylacetonate, C5H7O2"}, "about": "One reaction of two uncharged molecules in the gas. The first is a precursor for atomic layer or chemical vapour deposition, a fragment of one or the product of its earlier exchanges, and the other a co-reactant, etchant, by-product or radical that it may meet. Such reactions run where doses overlap, and are only analogues of those on a surface. The reaction was listed by rule, so the same pair may react faster in another way, and its molecules may never have been made. Each is taken as a monomer, though some, such as BH3 and many of Al's, dimerise. Formulas show which atoms are joined, and no multiple bonds.", "method": {"program": "PySCF 2.15.1, in Gaussian basis sets with density fitting. Elements beyond Kr have scalar-relativistic core potentials, and lighter ones no relativity.", "search": "The learned potential OrbMol-v2 searched each molecule's shapes, conformers and spins. It sought the path from random guesses with the bonds half made, and by drawing the free molecules together, and followed each saddle down on both sides. Isomers of one complex are taken to interconvert freely.", "structures": "The lowest few forms of each molecule and the lowest path's saddles were relaxed in ωB97X-D3(BJ), in def2-TZVP with def2-SVP on C and H. So were that path's intermediates, and the reactants' complex and the deepest one where the potential binds them by over 34 kJ/mol, in one whole spin. That functional also gave the harmonic vibrations (by finite differences), the dipoles, the Mayer bond orders and the Hirshfeld charges, whose free atoms are spherical, spin-restricted Hartree–Fock ones.", "energies": "Single points on those structures in def2-TZVPD, with no counterpoise correction. ωB97M-V is the main method, and each molecule has the spin that is lowest in it. Open shells are unrestricted, and so is a singlet saddle, pair's complex or molecule with a partly filled d shell, where ωB97X-D3(BJ) finds that lower. Those states were tested for stability only in that functional, from which the others start. The d⁰ molecules of Cr, Ru and Os were tested too, unless a doubt says otherwise, but are taken as open shells only where all four functionals prefer that by 8 kJ/mol or more, since exact exchange favours it. Other singlet molecules are restricted and untested. r²SCAN has no exact exchange, and usually puts barriers too low. Spin–orbit coupling is left out, but for the levels of free O, OH and halogen atoms, which are from separate first-order PBE0 runs in our DFT code.", "thermal_terms": "Ideal gases at 1 bar, of rigid rotors with unscaled harmonic vibrations, each in one conformer. The entropy of modes under about 100 cm⁻¹ is damped by Grimme's formula. All the methods share these terms."}, "known_errors": ["Against measurements on small molecules, ωB97M-V missed three of our five marks. Its reaction enthalpies are off by 7 kJ/mol on average (8%) in 27 cases with no transition metal, which passed, and by 20 (24%) in 14 with one, which missed. Its 16 rates of abstraction are off threefold on average, which passed. Its 12 other rates are off twentyfold, and their changes between like cases by 106%, which missed. The worst are its only two of transition metals: Ti(NMe2)4 with NH3 is ten million times too slow, for no known reason, and Fe(CO)4 with H2, which changes spin, 20,000 times too fast. Its 20 activation energies are off by 7 kJ/mol (42%), which missed. In that order CCSD(T), which lacks that Ti case, is off by 6%, 16%, elevenfold, eightfold and 21%. Four more cases have no calculated rate. Nearly all the rates are of silanes and germanes, and none is of Mo, W, Ru, Rh or Ir, nor of an exchange between centres, a silylation, an addition to an oxo or a transfer of O.", "In 47 random cases with a rate, most of them small, a separate search from other random starts gave one over ten times higher in 1 (2%), by 300,000 times, and over ten times lower in 2.", "DFT refines only the potential's lowest saddle for a stage, unless that fails. "], "molecules": {"Pt(acac)2": {"spin": "singlet", "reacting_bonds": ["Pt–O 1.99 Å, order 0.60; summed over that group's 2 donor atoms, 1.21"], "charges_e": ["Pt +0.34"], "dipole_D": 0.0, "symmetry_number": 4}, "TiCl4": {"spin": "singlet", "reacting_bonds": ["Ti–Cl 2.16 Å, order 1.20"], "dipole_D": 0.0, "symmetry_number": 12}, "Pt(acac)Cl": {"spin": "singlet", "reacting_bonds": ["Pt–Cl 2.22 Å, order 0.96"], "charges_e": ["Pt +0.23"], "dipole_D": 5.16, "symmetry_number": 1}, "Ti(acac)Cl3": {"spin": "singlet", "reacting_bonds": ["Ti–O 1.90 Å, order 0.69; summed over that group's 2 donor atoms, 1.19"], "dipole_D": 7.72, "symmetry_number": 1}}, "reaction_enthalpy_at_298_K_kJ_mol": {"ωB97M-V": 76.9, "PW6B95-D3(BJ)": 80.6, "PBE0-D3(BJ)": 86.3, "r²SCAN-D4": 103.6, "range": "26.7 kJ/mol, 31% of their mean size", "signs": "agree"}, "of_which_zero_point_kJ_mol": -8.5, "reaction_entropy_at_298_K_J_mol_K": 64.9, "ωB97M-V_reaction_free_energy_at_1_bar_kJ_mol": {"100 °C": 53.0, "200 °C": 46.9, "300 °C": 40.7, "400 °C": 34.5}, "paths": [{"whole_spin": "singlet", "tries": 272, "path": "The lowest found, which DFT didn't confirm whole, so it has no rate. A lower one may exist.", "stages": [{"saddle_between": "the reactants' complex and an intermediate with both the old and the new bonds, by descents in DFT", "imaginary_mode_cm-1": "174i", "enthalpy_over_the_free_reactants_at_298_K_kJ_mol": {"ωB97M-V": 33.8, "PBE0-D3(BJ)": 40.4, "r²SCAN-D4": 42.9, "range": "9.1 kJ/mol, 23% of their mean size", "signs": "agree"}, "of_which_zero_point_kJ_mol": 0.7, "entropy_at_298_K_J_mol_K": -176.7, "parting": ["Pt–O 1.98 Å, order 0.59; summed over that group's 2 donor atoms, 0.70", "Ti–Cl 2.36 Å, order 0.86"], "forming": ["Pt–Cl 2.60 Å, order 0.36", "Ti–O 2.05 Å, order 0.38"], "other_bonds_between_the_two": ["O–Ti 2.35 Å, order 0.19"], "charge_on_the_first_reactants_atoms_e": 0.34, "structure_Å": "Pt 0.00 0.00 0.00; C 1.31 -0.11 4.03; H 1.53 -0.94 4.72; H 2.17 0.57 4.01; H 0.44 0.46 4.39; C 1.04 -0.59 2.63; O 0.49 0.29 1.90; C 1.42 -1.91 2.29; H 1.80 -2.50 3.13; C 1.43 -2.59 1.07; C 1.92 -4.01 1.01; H 2.93 -4.02 0.56; H 1.97 -4.47 2.00; H 1.27 -4.59 0.35; O 1.04 -2.09 -0.05; C -3.89 1.71 -0.01; H -4.23 1.25 0.93; H -4.70 1.68 -0.75; H -3.64 2.76 0.21; C -2.65 1.00 -0.48; O -1.75 0.88 0.41; C -2.58 0.55 -1.82; H -3.46 0.74 -2.43; C -1.53 -0.11 -2.46; C -1.64 -0.51 -3.90; H -1.41 -1.58 -4.00; H -0.89 0.04 -4.49; H -2.65 -0.30 -4.29; O -0.40 -0.39 -1.90; Ti 1.49 -1.78 -2.03; Cl 3.31 -2.99 -1.97; Cl 1.77 -1.00 -4.08; Cl 2.38 0.16 -1.03; Cl -0.01 -3.38 -2.49"}, {"no_saddle_in_DFT": "The potential has one between an intermediate with both the old and the new bonds and the products' complex. Its run crashed, or ran out of time or memory."}], "lowest_complexes_found": [{"what": "the products' complex", "enthalpy_over_the_free_reactants_at_298_K_kJ_mol": {"ωB97M-V": -116.4, "PW6B95-D3(BJ)": -112.0, "PBE0-D3(BJ)": -111.2, "r²SCAN-D4": -104.3, "range": "12.1 kJ/mol, 11% of their mean size", "signs": "agree"}, "entropy_at_298_K_J_mol_K": -170.5, "parting": ["Pt–O 3.41 Å, order 0.02; summed over that group's 2 donor atoms, 0.04", "Ti–Cl 2.55 Å, order 0.57"], "forming": ["Pt–Cl 2.29 Å, order 0.69", "Ti–O 2.08 Å, order 0.46; summed over that group's 2 donor atoms, 0.92"], "charge_on_the_first_reactants_atoms_e": 0.28}, {"what": "an intermediate with both the old and the new bonds", "enthalpy_over_the_free_reactants_at_298_K_kJ_mol": {"ωB97M-V": -61.8, "PW6B95-D3(BJ)": -65.3, "PBE0-D3(BJ)": -54.0, "r²SCAN-D4": -48.9, "range": "16.4 kJ/mol, 29% of their mean size", "signs": "agree"}, "entropy_at_298_K_J_mol_K": -171.8, "parting": ["Pt–O 2.05 Å, order 0.37", "Ti–Cl 2.44 Å, order 0.69"], "forming": ["Pt–Cl 2.31 Å, order 0.59", "Ti–O 1.92 Å, order 0.68; summed over that group's 2 donor atoms, 0.95"], "charge_on_the_first_reactants_atoms_e": 0.37}]}], "doubts": ["Some of these results are doubtful; see the notes after them."], "notes_on_the_results": {"doubts": ["The singlet saddle didn't converge in PW6B95-D3(BJ)."]}, "run_times": ["search over shapes, conformers and spins, with the learned potential OrbMol-v2 (29 atoms): 145 s on 16 vCPUs (AMD EPYC).", "ωB97X-D3(BJ) relaxations and vibrations, and single points in four functionals, in PySCF, 2 runs (18 to 29 atoms): 1,382 to 3,255 s each on 16 vCPUs (AMD EPYC).", "search over shapes, conformers and spins, with the learned potential OrbMol-v2, 3 runs (5 to 18 atoms): 18 to 83 s each on 4 vCPUs (Intel Xeon).", "ωB97X-D3(BJ) relaxations and vibrations, and single points in four functionals, in PySCF, 2 runs (5 to 16 atoms): 186 to 6,272 s each on 8 vCPUs (AMD EPYC).", "search for a reaction's path, with the learned potential OrbMol-v2, 2 runs (34 atoms): 2,185 to 2,725 s each on 16 vCPUs (AMD EPYC).", "a saddle search in PySCF, with no result as it passed its time limit, 2 runs: 60,004 s each on 32 vCPUs (AMD EPYC).", "ωB97X-D3(BJ) saddle search and vibrations, and single points in four functionals, in PySCF (34 atoms): 40,048 s on 60 vCPUs (Intel Xeon).", "a saddle search in PySCF, with no result as it passed its time limit: 60,004 s on 60 vCPUs (Intel Xeon).", "ωB97X-D3(BJ) relaxation of a complex, its vibrations, and single points in four functionals, in PySCF, 2 runs (34 atoms): 23,082 to 24,349 s each on 32 vCPUs (AMD EPYC)."]}